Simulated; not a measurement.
{"formula": "AlTiNbO6", "space_group": "P4_2nm", "property": "lattice thermal conductivity", "of": {"temperature_K": 300}, "method": {"name": "harmonic phonons by finite displacements in r²SCAN", "program": "Our DFT code for the forces and phonopy 4.13 for the interpolation, with our own scripts for the force constants and sums", "known_error": "In our tests of r²SCAN, 11 of 136 crystals with a measured structure had an imaginary mode, and in 7 crystals whose lowest mode was at 20i to 73i cm⁻¹, VASP's lay within 9 cm⁻¹ of it."}, "notes": ["The remaining notes are on the crystal's structure and ground state.", "The gap in r²SCAN is typically 20 to 30% too narrow, by our tests."], "caution": "Some of these results are doubtful; see the notes after them.", "values": {"conductivity_W_per_m_K": null}, "structure": {"cell": {"a": 4.578, "c": 8.86}, "sites": [["Al", "2a", 0, 0, 0], ["Ti", "2a", 0, 0, 0.3308], ["Nb", "2a", 0, 0, 0.666], ["O", "4c", 0.1913, 0.1913, 0.1625], ["O", "4c", 0.1953, 0.1953, 0.8384], ["O", "4c", 0.2006, 0.2006, 0.4989]], "relaxed_in": "r²SCAN", "starting_structure": "a guess, made by putting other elements into a known structure and scaling its cell"}, "ground_state": {"method": "r²SCAN", "program": "our DFT code", "energy_above_hull_meV_per_atom": 36, "magnetic_order": "none"}, "notes_on_the_results": {"notes": ["No conductivity was calculated, since the Boltzmann equation needs every phonon to be real.", "There are imaginary modes at 5 of the 6 wavevectors that were calculated. The lowest calculated mode is 94i cm⁻¹ at M. It has 60% of its kinetic energy on Nb and 39% on Ti, and moves the atoms mostly perpendicular to c. Ti moves furthest. So the crystal would distort at 0 K, unless zero-point motion prevents it. Heat can make such a structure stable, which harmonic phonons can't show."]}, "run_times": {"this_property": ["Our DFT code, r²SCAN single point (18 atoms, 128 k-points): 15 s on 4 vCPUs (AMD EPYC).", "Our DFT code, r²SCAN single point, 73 runs: from 7 s (18 atoms, 128 k-points) to 28 s (36 atoms, 64 k-points) on 16 vCPUs (AMD EPYC), summing to 22 min.", "Our DFT code, r²SCAN DFPT permittivity and Born charges with their ground state (18 atoms, 72 k-points, further k-points of its own for the field's response): 12 s on 16 vCPUs (AMD EPYC).", "phonopy, phonon spectrum and thermal properties from given force constants (18 atoms): 3 s on 4 vCPUs (AMD EPYC).", "phonopy, phonon density of states from given force constants (18 atoms): 2 s on 4 vCPUs (AMD EPYC).", "Together these used 6.0 vCPU-hours."]}}